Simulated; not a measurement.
{"property": "local vibrational modes of a defect", "host": "zinc-blende GaAs", "formula": "GaAs", "defect": "Mg on a site of Ga paired with Si on a site of As", "symbol": "Mg_Ga–Si_As", "charge": "0", "method": "Plane-wave PAW DFT in VASP 6.6.1, in the meta-GGA r²SCAN, was to relax the defect in a supercell, of 64 sites with a 2×2×2 k-mesh, and find its modes by finite displacements. The form and spin that it starts from were the lowest at this charge in HSE06, in a search of many sites, shapes and spins in our DFT code, on an earlier build, in which this charge is stable for some Fermi levels. That leaves out states whose carrier spreads into the host's bands. Such a search misses a lower form in about 4% of cases.", "no_result_in_r²SCAN_in_that_cell": "Its highest filled level and its lowest empty one nearly coincide. So it has no wavenumbers here, which doesn't show that the real defect lacks local modes.", "run_times": ["r²SCAN relaxation, force constants and local modes, in VASP, with no result: 799 s on 32 vCPUs (AMD EPYC)."]}